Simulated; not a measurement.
{"material": "F-43m CdS(110) on Pn-3m Cu₂O(110)", "family": "junctions of semiconductors and insulators", "design": {"substrate": "Cu2O", "film": "CdS F-43m", "fit": 1}, "method": "One abrupt interface between two stoichiometric slabs in vacuum, at 0 K, with the film strained to the substrate. Indices are on the axes of each space group's standard setting. Each crystal was relaxed beforehand in r²SCAN+rVV10 in VASP. The learned potential PET-MAD ranked its faces and endings, and with D3 chose the arrangement, and but for magnetic metals and some other magnets set the film's thinning and inner displacements and each slab's far face, which DFT holds as they are. r²SCAN+rVV10 in our DFT code (PAW, 480 eV, dipole correction) relaxed up to 6 Å on each side of the interface, and the same atoms of each slab alone, for up to three pairs of endings. The values are those of the pair with the highest work of separation less the cost of its two cuts, which is the potential's less what the bare slabs gain in DFT. That pair's bare substrate is then looked up in a table, made once beforehand, of the slabs that this library's calculations relaxed for the same cut of that face. The lowest in the same cell and on the same k-mesh is taken, unless one on another mesh, or in a smaller cell that tiles this one, is clearly lower. Any with more paired anions is passed over. The table's slab is run as it stands, in this cell and on this k-mesh, and here it's 0.18 J/m² lower than the search's own. So the work of separation, the substrate's bare levels and the dipole are that slab's. The bare film is the search's own, and may not be its lowest. The field that carries the joined cell's band edges to the interface is still fitted with the search's own slab. Band edges are those of the unstrained bulk crystals in HSE06, plus any spin–orbit shift, lined up by the atoms' potentials in each slab's middle, and followed to the interface along any field there. The spin–orbit shifts of Cu₂O and CdS are from r²SCAN in VASP.", "check_against_measurements": {"summary": "The valence offsets were compared with published measurements on 103 pairs, whatever face was measured, and the conduction offsets on 40, many of them derived from measured gaps. They were 0.91 and 0.93 eV off (root mean square). Half of the valence offsets were within 0.38 eV, but 19 missed by over 1 eV, and the worst by 3.9 eV. Sorted afterwards, those with a face that is said to be made neutral by a partly filled plane, or with a warning of a field, did no better than predicting no change, and those with a gap of over 6 eV were about 1.2 eV off. The work and the dipole are unchecked. About a fifth of the library was added after this comparison: most of its magnets, ordered alloys and semimetals, every crystal of over 24 atoms, and those with Pr, Nd or a noble gas.", "properties": {"valence offset": {"bar": "missed, with a mean error in a change of 0.92 eV, against a bar of 0.35 and 1.76 for predicting no change", "least_change_taken_as_resolved": "0.95 eV"}, "conduction offset": {"bar": "missed, with a mean error in a change of 0.70 eV, against a bar of 0.35 and 1.42 for predicting no change", "least_change_taken_as_resolved": "0.95 eV"}}}, "known_limit": "Our DFT code often warns that a k-mesh, which is shifted off Γ, lacks the crystal's symmetry. For 107 bulk crystals with that warning, the HSE06 gaps were within 0.1 eV of VASP's. Its effect on the slabs is untested.", "warnings": ["Nothing tests how far the two crystals would react in time, or whether this interface could be grown. Other faces, endings or oxygen contents can give very different values."], "caution": "Some of these results are doubtful; see the notes after them.", "substrate": {"formula": "Cu2O", "space_group": "Pn-3m", "lattice_lengths_A": [4.24, 4.24, 4.24], "face": "(110)", "cells_in_the_ending": 1, "outer_planes_before_relaxing": "Cu, Cu₂O₂ at 1.5 Å, Cu₂ at 3.0 Å (the cut goes through a plane of Cu₂, and leaves it partly filled, with Cu)", "on_the_relaxed_bare_face": "each element's outermost atom lies at a depth of 0.0 Å for Cu and 0.4 Å for O", "hse06_gap_eV": 1.95, "r2scan_rvv10_gap_without_spin_orbit_coupling_eV": 0.79, "spin_orbit_coupling_included": true, "bare_ionisation_energy_eV": 5.28, "bare_electron_affinity_eV": 3.33}, "film": {"formula": "CdS", "space_group": "F-43m", "lattice_lengths_A": [5.862, 5.862, 5.862], "face": "(110)", "cells_in_the_ending": 1, "outer_planes_before_relaxing": "CdS, CdS at 2.1 Å", "on_the_relaxed_bare_face": "each element's outermost atom lies at a depth of 0.0 Å for S and 0.6 Å for Cd", "note": "The lattice lengths are the unstrained crystal's, and the bare levels the strained film's.", "hse06_gap_eV": 2.11, "r2scan_rvv10_gap_without_spin_orbit_coupling_eV": 1.5, "spin_orbit_coupling_included": true, "bare_ionisation_energy_eV": 6.69, "bare_electron_affinity_eV": 4.58}, "fit": "1 cell of CdS(110) on 1 of Cu₂O(110), with [1-10] along [001], in 25.4 Å² and 70 atoms; the film is strained by +2.3% and +2.3% in the plane and −2.4% along its normal", "values": {"valence_offset_eV": -0.82, "conduction_offset_eV": -0.66, "work_of_separation_J_per_m2": null, "shortest_distance_across_A": 2.14, "interface_dipole_eV": 0.59, "alignment": "staggered (type II), with the lower conduction edge in CdS and the higher valence edge in Cu₂O"}, "standard_errors": {}, "definitions": {"valence_offset_eV": "The film's valence edge less the substrate's.", "conduction_offset_eV": "The film's conduction edge less the substrate's.", "work_of_separation_J_per_m2": "The energy to part the interface into two relaxed slabs, with the film still strained.", "shortest_distance_across_A": "The shortest distance between an atom of the substrate and one of the film.", "interface_dipole_eV": "How far joining raises the film's levels against the substrate's, from where a common vacuum level puts them."}, "search": ["Cu₂O ends, before relaxing and in one cell of its face, in Cu, Cu₂O₂ at 1.5 Å, Cu₂ at 3.0 Å (the cut goes through a plane of Cu₂, and leaves it partly filled, with Cu)", "CdS ends, before relaxing and in one cell of its face, in CdS, CdS at 2.1 Å"], "other_endings": [], "bonding": "shortest distance across 2.14 Å (S–Cu, the film's atom first); contacts within 1.17 times their covalent radii and 0.7 Å of both atoms' shortest: S–Cu 3.9 per nm² at 2.14 Å, Cd–O 3.9 per nm² at 2.37 Å, Cd–Cu 7.9 per nm² at 2.72–2.92 Å", "structure": {"cell_A": [[4.24, 0.0, 0.0], [0.0, 5.996, 0.0], [0.0, 0.0, 57.6]], "symbols": "Cu Cu Cu O O Cu Cu Cu Cu O O Cu Cu Cu Cu O O Cu Cu Cu Cu O O Cu Cu Cu Cu O O Cu Cu Cu Cu O O Cu Cu Cu Cu O O Cu Cu Cu Cu O O Cu Cd S Cd S Cd S Cd S Cd S Cd S Cd S Cd S Cd S Cd S Cd S", "substrate_atoms": 48, "positions_from_the_learned_potential_A": [[1.82, 3.0, 6.73], [3.36, 4.6, 7.55], [3.36, 1.41, 7.55], [0.05, 3.0, 7.39], [2.24, 0.0, 7.42], [1.14, 0.0, 8.86], [0.92, 3.0, 9.05], [3.24, 1.52, 10.41], [3.24, 4.49, 10.4], [0.05, 0.01, 10.36], [2.15, 3.0, 10.43], [1.06, 3.0, 11.89], [1.06, 0.0, 11.89], [3.18, 4.5, 13.38], [3.18, 1.5, 13.38], [0.0, 3.0, 13.38], [2.12, 0.0, 13.38], [1.06, 0.0, 14.88], [1.06, 3.0, 14.88], [3.18, 1.5, 16.38], [3.18, 4.5, 16.38], [0.0, 0.0, 16.38], [2.12, 3.0, 16.38], [1.06, 3.0, 17.88], [1.06, 0.0, 17.88], [3.18, 4.5, 19.38], [3.18, 1.5, 19.38], [0.0, 3.0, 19.38], [2.12, 0.0, 19.38], [1.06, 0.0, 20.88], [1.06, 3.0, 20.88], [3.18, 1.5, 22.38], [3.18, 4.5, 22.38], [0.0, 0.0, 22.38], [2.12, 3.0, 22.38], [1.06, 3.0, 23.88], [1.06, 0.0, 23.88], [3.2, 4.51, 25.31], [3.19, 1.51, 25.35], [0.01, 3.0, 25.37], [2.14, 0.01, 25.34], [0.92, 5.94, 26.71], [0.88, 3.01, 27.0], [2.96, 1.55, 28.2], [2.89, 4.47, 28.26], [3.99, 5.94, 28.11], [1.8, 3.02, 28.57], [1.16, 0.11, 29.35], [0.19, 1.84, 50.25], [2.31, 0.73, 50.87], [2.31, 5.24, 48.84], [0.19, 3.81, 48.7], [0.19, 2.24, 46.67], [2.31, 0.8, 46.75], [2.31, 5.28, 44.7], [0.19, 3.84, 44.7], [0.19, 2.28, 42.68], [2.31, 0.84, 42.68], [2.31, 5.28, 40.66], [0.19, 3.84, 40.66], [0.19, 2.28, 38.64], [2.31, 0.84, 38.64], [2.31, 5.28, 36.61], [0.19, 3.84, 36.61], [0.21, 2.3, 34.58], [2.33, 0.88, 34.64], [2.34, 5.27, 32.69], [0.22, 3.87, 32.53], [0.47, 2.51, 30.44], [2.51, 0.94, 30.8]], "relaxed_positions_A": [[1.82, 3.0, 6.73], [3.36, 4.6, 7.55], [3.36, 1.41, 7.55], [0.05, 3.0, 7.39], [2.24, 0.0, 7.42], [1.14, 0.0, 8.86], [0.92, 3.0, 9.05], [3.24, 1.52, 10.41], [3.24, 4.49, 10.4], [0.05, 0.01, 10.36], [2.15, 3.0, 10.43], [1.06, 3.0, 11.89], [1.06, 0.0, 11.89], [3.18, 4.5, 13.38], [3.18, 1.5, 13.38], [0.0, 3.0, 13.38], [2.12, 0.0, 13.38], [1.06, 0.0, 14.88], [1.06, 3.0, 14.88], [3.18, 1.5, 16.38], [3.18, 4.5, 16.38], [0.0, 0.0, 16.38], [2.12, 3.0, 16.38], [1.06, 3.0, 17.88], [1.06, 0.0, 17.88], [3.18, 4.5, 19.38], [3.18, 1.5, 19.38], [0.0, 3.0, 19.38], [2.12, 0.0, 19.38], [1.06, 0.0, 20.88], [1.06, 3.0, 20.88], [3.18, 1.5, 22.38], [3.18, 4.5, 22.38], [0.0, 0.0, 22.38], [2.12, 3.0, 22.38], [1.06, 3.0, 23.88], [1.06, 0.0, 23.88], [3.2, 4.49, 25.32], [3.19, 1.51, 25.37], [0.02, 3.0, 25.39], [2.15, -0.0, 25.34], [0.94, 5.95, 26.72], [0.91, 3.01, 27.0], [2.98, 1.57, 28.19], [2.92, 4.47, 28.31], [4.0, 5.95, 28.12], [1.83, 3.03, 28.58], [1.14, 0.14, 29.37], [0.22, 1.8, 50.29], [2.34, 0.69, 50.9], [2.34, 5.21, 48.88], [0.22, 3.78, 48.74], [0.22, 2.21, 46.7], [2.34, 0.77, 46.79], [2.34, 5.25, 44.74], [0.22, 3.8, 44.74], [0.22, 2.25, 42.72], [2.34, 0.81, 42.72], [2.34, 5.25, 40.7], [0.22, 3.8, 40.69], [0.22, 2.25, 38.67], [2.34, 0.81, 38.67], [2.34, 5.25, 36.65], [0.22, 3.8, 36.65], [0.22, 2.28, 34.59], [2.34, 0.86, 34.69], [2.33, 5.26, 32.71], [0.21, 3.86, 32.56], [0.38, 2.55, 30.4], [2.43, 0.97, 30.87]], "largest_force_eV_per_A": 0.022}, "notes_on_the_results": {"warnings": ["Cu₂O's bare levels, and so the dipole, are those of its partly filled plane, and may be far from a real surface's. So may the line-up, where the crystals hardly bond.", "Alone, the slab of Cu₂O has rearranged, moving an atom of Cu by 1.8 Å. Its bare levels are that slab's, and the work is measured against it.", "The method joins the film to the table's slab again only where under 0.5 J/m² of work is left, so this joined cell is the search's own, and may not be the lowest. A lower one would have a higher work, and could have another line-up and dipole.", "The comparison with measurements had each search's own bare slabs and joined cell, so it doesn't test a work that is found this way."], "why_null": "Values of work_of_separation_J_per_m2 that aren't known to be sound are left out."}, "run_times": ["structure search with the learned potential PET-MAD and D3 (70 atoms): 102 s on 16 vCPUs (Intel Xeon).", "r²SCAN+rVV10 potentials and edges of a bulk crystal in our DFT code, 2 runs (2 to 6 atoms): 6 to 13 s each on 16 vCPUs (AMD EPYC, Intel Xeon).", "HSE06 band edges of a bulk crystal in our DFT code, 2 runs (2 to 6 atoms): 7 to 9 s each on 16 vCPUs (AMD EPYC, Intel Xeon).", "r²SCAN+rVV10 relaxation of a slab in our DFT code, 3 runs (22 to 70 atoms): 16 to 200 s each on 16 vCPUs (AMD EPYC, Intel Xeon).", "r²SCAN+rVV10 single point of a slab in our DFT code, 3 runs (22 to 70 atoms): 12 to 103 s each on 16 vCPUs (AMD EPYC).", "r²SCAN+rVV10 single point of the table's slab in our DFT code (48 atoms): 32 s on 16 vCPUs (AMD EPYC).", "HSE06 band edges of Cu₂O, at listed points and over the zone, in our DFT code (6 atoms): 9 s on 16 vCPUs (AMD EPYC).", "HSE06 band edges of CdS, at listed points and over the zone, in our DFT code (2 atoms): 10 s on 16 vCPUs (AMD EPYC)."]}